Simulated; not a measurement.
{"material": "Fm-3m K₂S(111) on R-3m BaNiF₆(11-20)", "family": "junctions of semiconductors and insulators", "design": {"substrate": "BaNiF6", "film": "K2S", "fit": 1}, "method": "Our DFT code. r²SCAN+rVV10 with PAW at 480 eV and a dipole correction, on two stoichiometric slabs that meet at one interface, in vacuum. A metal's slab is about 12 Å thick, and another's about 18 to 22 Å, or less in the densest crystals. The learned potential PET-MAD, with D3, thins the strained film, relaxes each slab's far face, and searches the placings of a few stored endings. It moves a magnetic metal, and some other magnets, only as a whole, and those thin as a usual metal does. For up to three pairs of endings, DFT then relaxes up to 6 Å on each side of the interface, with the rest of the film rigid, and the same atoms of each slab alone. The values are those of the pair with the highest work of separation less the cost of its two cuts, which is the potential's less what the bare slabs gain in DFT. Band edges are the unstrained bulk crystals' in HSE06, plus spin–orbit shifts from r²SCAN in VASP where an element is as heavy as Cu (in a magnet, only with Se, Br, Te or I). They are lined up by the atoms' potentials in each slab's middle, and followed to the interface along any field there. Where a metal's carriers enter r²SCAN's own bands, they are read just behind the relaxed atoms. The crystals were relaxed once beforehand in VASP's r²SCAN+rVV10, and PET-MAD ranked their faces.", "check_against_measurements": {"summary": "The valence offsets were compared with published measurements on 103 pairs, whatever face was measured, and the conduction offsets on 40, many of them derived from measured gaps. They were 0.91 and 0.93 eV off (root mean square). Half of the valence offsets were within 0.38 eV, but 19 missed by over 1 eV, and the worst by 3.9 eV. Sorted afterwards, those with a face that is said to be made neutral by a partly filled plane, or with a warning of a field, did no better than predicting no change, and those with a gap of over 6 eV were about 1.2 eV off. The work and the dipole are unchecked. About a fifth of the library was added after this comparison: most of its magnets, ordered alloys and semimetals, every crystal of over 24 atoms, and those with Pr, Nd or a noble gas.", "properties": {"valence offset": {"bar": "missed, with a mean error in a change of 0.92 eV, against a bar of 0.35 and 1.76 for predicting no change", "least_change_taken_as_resolved": "0.95 eV"}, "conduction offset": {"bar": "missed, with a mean error in a change of 0.70 eV, against a bar of 0.35 and 1.42 for predicting no change", "least_change_taken_as_resolved": "0.95 eV"}}}, "known_limit": "Our DFT code often warns that a k-mesh, which is shifted off Γ, lacks the crystal's symmetry. For 107 bulk crystals with that warning, the HSE06 gaps were within 0.1 eV of VASP's. Its effect on the slabs is untested.", "no_result": "In the learned potential PET-MAD the two crystals' atoms mix at once, so the search found no abrupt interface.", "run_times": ["HSE06 band edges of a bulk crystal in our DFT code, 2 runs (3 to 8 atoms): 8 to 9 s each on 16 vCPUs (AMD EPYC).", "r²SCAN+rVV10 potentials and edges of a bulk crystal in our DFT code, 2 runs (3 to 8 atoms): 6 to 11 s each on 16 vCPUs (AMD EPYC)."]}